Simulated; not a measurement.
{"property": "how strain changes a point defect's energies", "host": "wurtzite GaN", "formula": "GaN", "defect": "Ca on a site of Ga paired with Ca on a site of Ga", "symbol": "Ca_Ga–Ca_Ga", "method": "Plane-wave PAW DFT, in a supercell of 300 sites with one k-point at Γ, Gaussian smearing of 0.01 eV and no symmetry, at 0 K and without vibrations, dispersion or spin–orbit coupling. Each charge starts from its own lowest site, structure and spin, which a search of many sites, rebonded shapes and random moves had found in r²SCAN and HSE06, without strain and with an older build. HSE06 relaxed the atoms to 0.005 eV/Å without strain, and to 0.01 at each strain of the series. DD-r²SCAN and r²SCAN each moved the atoms again, without strain. Each method has its own lattice and elastic constants, and its cutoff's middle is 510 eV in HSE06, 570 eV in DD-r²SCAN and 570 eV in r²SCAN. DD-r²SCAN is a dielectric-dependent global hybrid on r²SCAN, whose 18.4% of exact exchange is the inverse of r²SCAN's optical permittivity. G₀W₀ gives only the slope of the host's gap, on r²SCAN's orbitals and lattice and among 6×6×2 k-points, and warned that its gap or screening isn't converged. Each relaxed cell was searched for lower electronic states, with an open shell's net spin held. A strained one starts from the unstrained structure and magnetic order, so another form may come lower under strain. Dipoles come from the stress less the perfect supercell's, averaged over the defect's own symmetry. Charged formation energies have Kumagai and Oba's correction, with r²SCAN's static permittivity and its slope in the strain. Their dipoles take the band edge's own slope, in place of the program's estimated offset.", "known_error": "Against measurements, and as a share of their mean size, HSE06 missed the volumes of 12 dopants in Si, Ge, GaAs and diamond by 20% on average, the pressure shifts of 16 levels in Si, Ge, GaAs and InP by 19%, and the traceless dipoles of 6 defects in Si and diamond by 26%, with every clear sign right. Most of those levels' shifts are largely the band's own. No other host was checked, and so no oxide or nitride.", "definitions": "Strain and stress are positive in tension. The conventional cell's a lies along x and its b in the plane of x and y, and tensors are listed as xx, yy, zz, yz, xz and xy. The elastic dipole is minus the formation energy's slope in the strain, with the atoms' chemical potentials fixed. The relaxation volume is that energy's slope in the pressure, where 1 Å³ is 6.24 meV/GPa. It's the crystal's change of volume at a fixed number of sites. An atom's listed neighbours are only its nearest, and may leave out bonds that are over about a tenth longer. A charged defect's values depend on where its electrons go, and have the Fermi level tied to the valence band's top unless they name the conduction band. Where a strain splits either edge, dipoles and slopes take its mean, while the series takes the highest valence state and the lowest conduction one. Under biaxial strain the crystal is a film on the named plane with a free face, and under uniaxial stress a bar along the named direction with free sides, both by linear elasticity. Slopes are for the printed orientation under each equivalent plane or direction. The series takes at each sign the one that lowers the energy most, as if the defect could turn. Each charge is oriented and turned by itself, so the difference of two charges' printed slopes needn't be a level's. The values hold only for the printed form and its copies under the host's symmetry. Any form on an unlike site or along an unlike bond (basal instead of along c, or the reverse) wasn't strained, though it can lie close in energy and have slopes of the other sign.", "notes": ["At the charge -2: In the search this pair lay above its separated parts at every Fermi level, so it isn't bound, and would last only while they can't move.", "By the search it can also take the charge +1, at which it wasn't strained."], "host_crystal": {"space_group": "P6_3mc", "a_b_c_Å": {"HSE06": [3.185, 3.185, 5.178], "DD-r²SCAN": [3.171, 3.171, 5.157], "r²SCAN": [3.184, 3.184, 5.184]}, "volume_per_atom_Å3": {"HSE06": 11.37, "DD-r²SCAN": 11.23, "r²SCAN": 11.38}, "bulk_modulus_GPa": {"HSE06": 199, "DD-r²SCAN": 209, "r²SCAN": 196}, "elastic_constants_in_HSE06_GPa": {"C11": 368, "C12": 134, "C13": 96, "C33": 402, "C44": 101, "C66": 117}, "band_gap_eV": {"HSE06": 3.22, "DD-r²SCAN": 3.81, "r²SCAN": 2.37}, "gap_under_pressure_meV_per_GPa": {"HSE06": 38.6, "DD-r²SCAN": 37.6, "r²SCAN": 35.7, "G₀W₀": 46.2}, "dipole_to_add_per_unit_charge_for_the_conduction_band_in_HSE06_eV": [5.9, 5.9, 11.2, 0.0, 0.0, 0.0]}, "states": [{"charge": -1, "net_spin_μB": 1, "structure_in_HSE06": {"point_group_within_0.04_Å": "m", "in_words": "One Ca has 4 N at 2.19 to 2.29 Å and 3 Ga at 3.06 to 3.07 Å, and lies 0.21 Å from a site of Ga, which in the perfect crystal has 4 neighbours at a mean 1.95 Å. One Ca has 4 N at 2.20 to 2.24 Å and 2 Ga at 3.18 Å, and lies on a site of Ga, which in the perfect crystal has 4 neighbours at a mean 1.95 Å. The host's other largest moves are N by 0.39 Å, N by 0.31 Å, N by 0.31 Å and N by 0.30 Å. The largest moments, in μB, are 0.71 on N.", "nearest_atoms_Å": ["Ca -0.79 0.46 -1.34", "Ca 0.79 -0.46 1.34", "N -0.78 2.59 -1.86", "N -2.63 -0.62 -1.86", "N 1.07 -0.62 -1.80", "N 0.81 -2.57 0.73", "N 2.63 0.58 0.73", "N -1.10 0.64 0.92", "N 0.80 -0.46 3.59", "Ga 0.88 -0.51 -3.71", "Ga -0.78 2.36 -3.75", "Ga -2.43 -0.51 -3.75", "Ga 0.87 -2.41 -1.17", "Ga 2.52 0.45 -1.17"]}, "Bader_charges_and_volumes_in_HSE06": "Ca +1.45 e and 11.4 Å³; Ca +1.46 e and 11.7 Å³; the perfect host's Ga +1.69 e and 9.1 Å³; the perfect host's N -1.69 e and 13.7 Å³", "elastic_dipole_eV": {"HSE06": [30.4, 30.6, 22.4, 0.7, -1.2, 0.2], "DD-r²SCAN": [31.8, 32.0, 23.1, 0.7, -1.2, 0.2], "r²SCAN": [29.4, 29.6, 21.6, 0.6, -1.1, 0.2]}, "relaxation_volume_Å3": {"HSE06": 22.4, "DD-r²SCAN": 22.2, "r²SCAN": 21.9}, "relaxation_volume_with_the_Fermi_level_at_the_conduction_band_Å3": {"HSE06": 16.2, "DD-r²SCAN": 16.1, "r²SCAN": 16.2}, "slopes_of_the_formation_energy": {"meV_per_%_of_biaxial_strain": {"(0 0 1)": {"HSE06": -502, "DD-r²SCAN": -525, "r²SCAN": -488}}, "meV_per_%_of_strain_under_uniaxial_stress": {"[1 0 0], [0 1 0]": {"HSE06": -169, "DD-r²SCAN": -175, "r²SCAN": -164}, "[1 1 0]": {"HSE06": -174, "DD-r²SCAN": -180, "r²SCAN": -167}}}}, {"charge": -2, "net_spin_μB": 0, "structure_in_HSE06": {"point_group_within_0.1_Å": "m", "in_words": "One Ca has 4 N at 2.20 to 2.23 Å and 3 Ga at 3.12 to 3.13 Å, and lies on a site of Ga, which in the perfect crystal has 4 neighbours at a mean 1.95 Å. One Ca has 4 N at 2.17 to 2.24 Å, and lies on a site of Ga, which in the perfect crystal has 4 neighbours at a mean 1.95 Å. The host's other largest moves are N by 0.32 Å, N by 0.32 Å, N by 0.31 Å and N by 0.31 Å.", "nearest_atoms_Å": ["Ca -0.83 0.48 -1.34", "Ca 0.83 -0.48 1.34", "N -1.01 0.58 0.85", "N 0.79 -2.59 0.63", "N -0.81 2.61 -1.96", "N -2.66 -0.60 -1.96", "N 2.63 0.61 0.63", "N 1.05 -0.60 -1.90", "N 0.79 -0.45 3.58", "Ga 0.84 -0.49 -3.80", "Ga -0.81 2.37 -3.83", "Ga -2.45 -0.48 -3.83"]}, "Bader_charges_and_volumes_in_HSE06": "Ca +1.44 e and 11.4 Å³; Ca +1.44 e and 11.5 Å³", "elastic_dipole_eV": {"HSE06": [29.9, 30.1, 25.3, 0.7, -1.3, 0.1], "DD-r²SCAN": [31.2, 31.4, 26.1, 0.8, -1.4, 0.2], "r²SCAN": [28.8, 29.0, 24.6, 0.7, -1.3, 0.1]}, "relaxation_volume_Å3": {"HSE06": 22.9, "DD-r²SCAN": 22.7, "r²SCAN": 22.4}, "relaxation_volume_with_the_Fermi_level_at_the_conduction_band_Å3": {"HSE06": 10.5, "DD-r²SCAN": 10.6, "r²SCAN": 11.0}, "slopes_of_the_formation_energy": {"meV_per_%_of_biaxial_strain": {"(0 0 1)": {"HSE06": -479, "DD-r²SCAN": -500, "r²SCAN": -463}}, "meV_per_%_of_strain_under_uniaxial_stress": {"[1 0 0], [0 1 0]": {"HSE06": -162, "DD-r²SCAN": -167, "r²SCAN": -155}, "[1 1 0]": {"HSE06": -165, "DD-r²SCAN": -171, "r²SCAN": -158}}}}], "levels": [{"transition": "(-1/-2)", "above_the_valence_band_eV": {"HSE06": 1.27, "DD-r²SCAN": 1.58, "r²SCAN": 0.8}, "growth_of_its_distance_from_the_valence_band_meV_per_GPa": {"HSE06": 3, "DD-r²SCAN": 3, "r²SCAN": 3}, "growth_of_its_distance_from_the_conduction_band_meV_per_GPa": {"HSE06": 36, "DD-r²SCAN": 35, "r²SCAN": 33}}], "agreement_of_the_methods": "Each of the defect's volumes and slopes has 3 methods. Of the 11 that aren't close to zero, they agree on every sign, and their range is a median 7% of the largest size.", "series_in_HSE06": {"hydrostatic_pressure": {"volume_change_%": [-1.5, 0.0, 1.5], "pressure_GPa": [3.09, 0.0, -2.88], "band_gap_eV": [3.341, 3.225, 3.11], "charge_-1": {"change_in_formation_energy_meV": [420, 0, -414], "mean_distance_from_Ca_to_its_4_nearest_N_Å": [2.208, 2.221, 2.232]}, "charge_-2": {"change_in_formation_energy_meV": [430, 0, -423], "mean_distance_from_Ca_to_its_4_nearest_N_Å": [2.205, 2.216, 2.229]}, "(-1/-2)_above_the_valence_band_eV": [1.282, 1.272, 1.263]}, "biaxial_strain_on_(0 0 1)": {"strain_%": [-2.0, -1.0, 0.0, 1.0, 2.0], "stress_GPa": [-9.77, -4.71, 0.0, 4.37, 8.4], "volume_change_per_unit_strain": 1.52, "band_gap_eV": [3.321, 3.282, 3.225, 3.094, 2.944], "rise_of_the_valence_top_beyond_its_mean_slope_meV": [15, 4, 0, 62, 137], "charge_-1": {"change_in_formation_energy_meV": [942, 488, 0, -573, -1173], "mean_distance_from_Ca_to_its_4_nearest_N_Å": [2.189, 2.204, 2.221, 2.237, 2.253]}, "charge_-2": {"change_in_formation_energy_meV": [893, 464, 0, -608, -1250], "mean_distance_from_Ca_to_its_4_nearest_N_Å": [2.189, 2.202, 2.216, 2.232, 2.247]}, "(-1/-2)_above_the_valence_band_eV": [1.223, 1.248, 1.272, 1.237, 1.195]}, "uniaxial_stress_along_[1 0 0]_unless_another_is_named": {"strain_%": [-1.0, 0.0, 1.0], "stress_GPa": [-3.15, 0.0, 3.02], "volume_change_per_unit_strain": 0.52, "band_gap_eV": [3.206, 3.225, 3.166], "rise_of_the_valence_top_beyond_its_mean_slope_meV": [39, 0, 36], "charge_-1": {"direction": ["[1 0 0]", null, "[1 1 0]"], "change_in_formation_energy_meV": [122, 0, -216], "mean_distance_from_Ca_to_its_4_nearest_N_Å": [2.215, 2.221, 2.226]}, "charge_-2": {"direction": ["[1 0 0]", null, "[1 1 0]"], "change_in_formation_energy_meV": [78, 0, -241], "mean_distance_from_Ca_to_its_4_nearest_N_Å": [2.212, 2.216, 2.222]}, "(-1/-2)_above_the_valence_band_eV": [1.229, 1.272, 1.247]}}, "run_times": ["HSE06 relaxation and search for lower states of the perfect supercell, in the DFT code (300 atoms): 44 s on one H100.", "HSE06 relaxation and search for lower states, in the DFT code, 2 runs (300 atoms): 50 to 61 s each on one H100.", "HSE06 relaxations and searches for lower states under strain of the perfect supercell, in the DFT code, 4 runs (300 atoms): 83 to 145 s each on one H200.", "HSE06 relaxations and searches for lower states under strain, in the DFT code, 2 runs (300 atoms): 326 to 423 s each on one H100.", "DD-r²SCAN relaxation and search for lower states of the perfect supercell, in the DFT code (300 atoms): 58 s on one H200.", "DD-r²SCAN relaxation and search for lower states, in the DFT code, 2 runs (300 atoms): 87 to 98 s each on one H100.", "r²SCAN relaxation and search for lower states of the perfect supercell, in the DFT code (300 atoms): 103 s on 32 vCPUs (AMD EPYC).", "r²SCAN relaxation and search for lower states, in the DFT code, 2 runs (300 atoms): 169 to 243 s each on 32 vCPUs (AMD EPYC 9755, Intel Xeon 6975P-C)."]}